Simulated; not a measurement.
{"material": "Pm-3n Nb₃Pt(100) on I4₁/amd Mg₂NF(101)", "family": "metals on semiconductors and insulators", "design": {"substrate": "Mg2NF", "film": "Nb3Pt", "fit": 1}, "method": "One abrupt interface between two stoichiometric slabs in vacuum, at 0 K, with the film strained to the substrate. Indices are on the axes of each space group's standard setting. Each crystal was relaxed beforehand in r²SCAN+rVV10 in VASP. The learned potential PET-MAD ranked its faces and endings, and with D3 chose the arrangement, and but for magnetic metals and some other magnets set the film's thinning and inner displacements and each slab's far face, which DFT holds as they are. r²SCAN+rVV10 in our DFT code (PAW, 480 eV, dipole correction) relaxed up to 6 Å on each side of the interface, and the same atoms of each slab alone, for up to three pairs of endings. The values are those of the pair with the highest work of separation less the cost of its two cuts, which is the potential's less what the bare slabs gain in DFT. Band edges are those of the unstrained bulk crystals in HSE06, plus any spin–orbit shift from r²SCAN in VASP, lined up by the atoms' potentials in each slab's middle, and followed to the interface along any field there.", "check_against_measurements": {"summary": "The barriers were compared with published measurements on 249 pairs, whatever face was measured and with a pair's two barriers related by its measured gap, and were 0.45 eV off for electrons and 0.53 for holes (root mean square), with the largest misses on wide gaps. Their differences between two substrates under one metal beat predicting none, though for electrons only narrowly without the gaps of over 5 eV, but those between two metals on one substrate didn't: they were 0.44 eV off against 0.38, though 70% of those measured at 0.2 eV or more had the right sign. The works were compared with those of 62 pairs, mostly from liquid drops on ceramics or glass and then raised by 28% (the median by which the solid metals' calculated surface energies exceed their liquids' measured surface tensions), and were 0.76 J/m² too high on average, most of all on nitrides, SiC and diamond, and their differences were worse than predicting none (1.04 against 0.54 J/m²). The dipole is unchecked. Where two metals' barriers were calculated to differ by 0.65 eV or more, the measured difference was typically a third of that, so a ranking of metals is the calculation's, and may not hold in real contacts. The 25 electron barriers that were calculated at 0.6 eV or less, with 1.5 eV or more for holes, were 0.5 eV too low on average. About a fifth of the library was added after this comparison: most of its magnets, ordered alloys and semimetals, every crystal of over 24 atoms, and those with Pr, Nd or a noble gas. Eleven electron barriers with those metals, seven of them Cr's, were then 0.77 eV off, or 0.43 without Cr on BN, which was 2.2 eV too low. Three more were stopped unfinished.", "properties": {"electron barrier": {"bar": "missed, with an error in a change of substrate of 0.63 eV, against a bar of 0.40 and 1.31 for predicting no change", "least_change_taken_as_resolved": "0.65 eV"}, "hole barrier": {"bar": "missed, with an error in a change of substrate of 0.80 eV, against a bar of 0.40 and 1.71 for predicting no change", "least_change_taken_as_resolved": "0.8 eV"}}, "failed": {"a barrier's change between two metals on one substrate": "an error of 0.44 eV, against a bar of 0.40 and 0.38 for predicting no change", "work of separation": "an error in a change of 1.04 J/m², against a bar of 0.45 and 0.54 for predicting no change"}}, "known_limit": "Against measurements of liquid metals on crystals with a gap, this method's works of separation did worse than predicting no change. They are those of ideal, clean faces, and can be many times the measured ones, above all on diamond, SiC and nitrides. Our DFT code often warns that a k-mesh, which is shifted off Γ, lacks the crystal's symmetry. For 107 bulk crystals with that warning, the HSE06 gaps were within 0.1 eV of VASP's. Its effect on the slabs is untested.", "warnings": ["Nothing tests how far the two crystals would react in time, or whether this interface could be grown. Other faces, endings or oxygen contents can give very different values."], "substrate": {"formula": "Mg2NF", "space_group": "I4_1/amd", "lattice_lengths_A": [4.156, 4.156, 9.986], "face": "(101)", "cells_in_the_ending": 1, "outer_planes_before_relaxing": "MgF, MgN at 1.0 Å, MgN at 1.8 Å, MgF at 2.8 Å", "on_the_relaxed_bare_face": "each element's outermost atom lies at a depth of 0.0 Å for F, 0.3 Å for Mg and 1.1 Å for N", "hse06_gap_eV": 3.67, "r2scan_rvv10_gap_without_spin_orbit_coupling_eV": 2.93, "spin_orbit_coupling_included": false, "bare_ionisation_energy_eV": 4.45, "bare_electron_affinity_eV": 0.78}, "film": {"formula": "Nb3Pt", "space_group": "Pm-3n", "lattice_lengths_A": [5.159, 5.159, 5.159], "face": "(100)", "cells_in_the_ending": 1, "outer_planes_before_relaxing": "Nb₂Pt, Nb at 1.3 Å, Nb₂Pt at 2.6 Å", "on_the_relaxed_bare_face": "each element's outermost atom lies at a depth of 0.0 Å for Nb and 0.1 Å for Pt", "note": "The lattice lengths are the unstrained crystal's, and the bare levels the strained film's.", "bare_work_function_eV": 4.39}, "fit": "4 cells of Nb₃Pt(100) on 5 of Mg₂NF(101), with [001] along [10-1], in 112.4 Å² and 280 atoms; the film is strained by +4.8% and +0.7% in the plane and −1.6% along its normal", "values": {"electron_barrier_eV": 1.18, "hole_barrier_eV": 2.49, "work_of_separation_J_per_m2": 1.86, "shortest_distance_across_A": 1.99, "interface_dipole_eV": 2.44}, "standard_errors": {}, "definitions": {"electron_barrier_eV": "The substrate's conduction edge less the Fermi level.", "hole_barrier_eV": "The Fermi level less the substrate's valence edge.", "work_of_separation_J_per_m2": "The energy to part the interface into two relaxed slabs, with the film still strained.", "shortest_distance_across_A": "The shortest distance between an atom of the substrate and one of the film.", "interface_dipole_eV": "How far joining raises the film's levels against the substrate's, from where a common vacuum level puts them."}, "search": ["the learned potential PET-MAD, with D3's dispersion, relaxed 32 placings of 2 pairs of endings, and has a work of separation of 2.05 J/m² for this one", "Mg₂NF ends, before relaxing and in one cell of its face, in MgF, MgN at 1.0 Å, MgN at 1.8 Å, MgF at 2.8 Å", "Nb₃Pt ends, before relaxing and in one cell of its face, in Nb₂Pt, Nb at 1.3 Å, Nb₂Pt at 2.6 Å"], "other_endings": ["in the same DFT with Nb₃Pt ending in Nb, Nb₂Pt at 1.3 Å, Nb at 2.6 Å, which ranks 0.25 J/m² behind: electron barrier 1.13 eV, hole barrier 2.55 eV, dipole +2.07 eV and work of separation 1.74 J/m², with a bare work function of 3.97 eV for Nb₃Pt and Nb–N nearest across (its joined cell's furthest atom, of Nb, moved 0.94 Å)"], "bonding": "shortest distance across 1.99 Å (Nb–N, the film's atom first); contacts within 1.17 times their covalent radii and 0.7 Å of both atoms' shortest: Nb–N 3.6 per nm² at 1.99–2.15 Å, Nb–F 1.8 per nm² at 2.26–2.28 Å, Pt–Mg 6.2 per nm² at 2.76–3.15 Å, Nb–Mg 5.3 per nm² at 2.76–3.41 Å", "structure": {"cell_A": [[0.0, 10.817, 0.0], [-10.39, 5.408, 0.0], [0.0, 0.0, 44.8]], "symbols": "F Mg N Mg Mg N Mg F F Mg N Mg Mg N Mg F F Mg N Mg Mg N Mg F F Mg N Mg Mg N Mg F F Mg N Mg Mg N Mg F F Mg N Mg Mg N Mg F F Mg N Mg Mg N Mg F F Mg N Mg Mg N Mg F F Mg N Mg Mg N Mg F F Mg N Mg Mg N Mg F F Mg N Mg Mg N Mg F F Mg N Mg Mg N Mg F F Mg N Mg Mg N Mg F F Mg N Mg Mg N Mg F F Mg N Mg Mg N Mg F F Mg N Mg Mg N Mg F F Mg N Mg Mg N Mg F F Mg N Mg Mg N Mg F F Mg N Mg Mg N Mg F F Mg N Mg Mg N Mg F F Mg N Mg Mg N Mg F F Mg N Mg Mg N Mg F F Mg N Mg Mg N Mg F F Mg N Mg Mg N Mg F F Mg N Mg Mg N Mg F Nb Nb Nb Pt Nb Nb Nb Pt Nb Nb Nb Pt Nb Nb Nb Pt Nb Nb Nb Pt Nb Nb Nb Pt Nb Nb Nb Pt Nb Nb Nb Pt Nb Nb Nb Pt Nb Nb Nb Pt Nb Nb Nb Pt Nb Nb Nb Pt Nb Nb Nb Pt Nb Nb Nb Pt Nb Nb Nb Pt Nb Nb Nb Pt Nb Nb Nb Pt Nb Nb Nb Pt Nb Nb Nb Pt Nb Nb Nb Pt", "substrate_atoms": 200, "positions_from_the_learned_potential_A": [[-6.24, 11.03, 6.76], [-4.16, 10.81, 7.04], [-6.24, 3.57, 7.82], [-4.16, 3.29, 7.9], [-6.24, 12.43, 8.45], [-4.16, 12.08, 8.67], [-6.24, 4.71, 9.59], [-4.16, 4.35, 9.74], [-6.24, 12.91, 10.63], [-4.16, 12.6, 10.76], [-6.24, 5.23, 11.61], [-4.16, 4.89, 11.76], [-6.23, 3.26, 12.42], [-4.16, 2.92, 12.56], [-4.16, 11.77, 13.38], [-6.23, 11.43, 13.52], [-6.23, 3.72, 14.48], [-4.16, 3.38, 14.62], [-4.16, 12.23, 15.44], [-6.23, 11.89, 15.58], [-6.23, 4.86, 16.26], [-4.16, 4.52, 16.4], [-4.16, 2.56, 17.22], [-6.23, 13.03, 17.36], [-6.23, 5.32, 18.32], [-4.16, 4.98, 18.46], [-4.16, 3.01, 19.28], [-6.23, 13.49, 19.42], [-4.16, 11.84, 20.06], [-6.28, 11.54, 20.2], [-4.16, 4.01, 21.19], [-6.26, 3.48, 21.48], [-4.16, 12.59, 22.01], [-6.26, 12.18, 22.16], [-4.17, 4.67, 23.24], [-6.28, 4.43, 23.45], [-4.19, 2.97, 24.6], [-6.38, 13.45, 24.63], [-5.98, 11.33, 24.8], [-8.2, 11.38, 24.79], [-4.16, 5.62, 6.76], [-2.08, 5.4, 7.04], [-4.16, 8.98, 7.82], [-2.08, 8.7, 7.9], [-4.16, 7.02, 8.45], [-2.08, 6.67, 8.67], [-4.16, 10.12, 9.59], [-2.08, 9.76, 9.74], [-4.16, 7.5, 10.63], [-2.08, 7.19, 10.76], [-4.16, 10.64, 11.61], [-2.08, 10.3, 11.76], [-4.16, 8.67, 12.42], [-2.08, 8.33, 12.56], [-2.08, 6.37, 13.38], [-4.16, 6.03, 13.52], [-4.16, 9.13, 14.48], [-2.08, 8.79, 14.62], [-2.08, 6.82, 15.44], [-4.16, 6.48, 15.58], [-4.16, 10.27, 16.26], [-2.08, 9.93, 16.4], [-2.08, 7.96, 17.22], [-4.16, 7.62, 17.36], [-4.16, 10.73, 18.32], [-2.08, 10.39, 18.46], [-2.08, 8.42, 19.28], [-4.16, 8.08, 19.42], [-2.07, 6.47, 20.09], [-4.16, 6.08, 20.28], [-2.05, 9.62, 21.02], [-4.15, 9.46, 21.07], [-1.97, 7.01, 22.15], [-4.17, 6.56, 22.27], [-2.08, 10.24, 23.04], [-4.14, 9.89, 23.13], [-2.19, 8.21, 23.8], [-4.13, 7.88, 23.82], [-4.18, 6.11, 24.94], [-6.29, 5.85, 24.85], [-2.08, 11.03, 6.76], [-0.0, 10.81, 7.04], [-2.08, 3.57, 7.82], [-0.0, 3.29, 7.9], [-2.08, 1.61, 8.45], [-0.0, 1.27, 8.67], [-2.08, 4.71, 9.59], [-0.0, 4.35, 9.74], [-2.08, 2.09, 10.63], [-0.0, 1.78, 10.76], [-2.08, 5.23, 11.61], [-0.0, 4.89, 11.76], [-2.08, 3.26, 12.42], [-0.0, 2.92, 12.56], [-0.0, 0.96, 13.38], [-2.08, 11.43, 13.52], [-2.08, 3.72, 14.48], [-10.39, 8.79, 14.62], [-0.0, 1.42, 15.44], [-2.08, 11.89, 15.58], [-2.08, 4.86, 16.26], [-0.0, 4.52, 16.4], [-0.0, 2.56, 17.22], [-2.08, 2.21, 17.36], [-2.08, 5.32, 18.32], [-10.39, 10.39, 18.46], [-0.0, 3.01, 19.28], [-2.08, 2.67, 19.42], [-10.38, 6.47, 20.04], [-2.05, 11.54, 20.19], [-10.35, 9.47, 21.17], [-2.05, 3.49, 21.5], [-10.36, 7.21, 22.1], [-2.05, 1.38, 22.14], [-10.32, 10.14, 23.23], [-2.05, 4.41, 23.48], [-10.22, 8.29, 24.52], [-2.01, 2.64, 24.66], [-2.22, 11.32, 24.79], [-4.12, 11.69, 24.35], [-0.0, 5.62, 6.76], [-8.32, 10.81, 7.04], [-0.0, 8.98, 7.82], [-8.32, 14.11, 7.9], [-0.0, 7.02, 8.45], [-8.32, 12.08, 8.67], [-0.0, 10.12, 9.59], [-8.31, 4.35, 9.74], [-0.0, 7.5, 10.63], [-8.31, 12.6, 10.76], [-0.0, 10.64, 11.61], [-8.31, 4.89, 11.76], [-0.0, 8.67, 12.42], [-8.31, 13.74, 12.56], [-8.31, 11.77, 13.38], [-0.0, 6.03, 13.52], [-0.0, 9.13, 14.48], [-8.31, 14.2, 14.62], [-8.31, 12.23, 15.44], [-10.39, 11.89, 15.58], [-0.0, 10.27, 16.26], [-8.31, 4.52, 16.4], [-8.31, 13.37, 17.22], [-0.0, 7.62, 17.36], [-0.0, 10.73, 18.32], [-8.31, 4.98, 18.46], [-8.31, 13.83, 19.28], [-10.39, 13.49, 19.42], [-8.33, 11.87, 20.02], [-10.37, 11.49, 20.27], [-8.34, 14.93, 21.12], [-0.01, 9.07, 21.33], [-8.35, 12.61, 22.32], [-10.36, 12.05, 22.28], [-8.36, 4.77, 23.15], [-0.05, 9.94, 23.34], [-8.48, 13.68, 24.3], [-0.21, 7.96, 24.37], [-10.23, 11.28, 24.99], [-2.06, 5.87, 24.88], [-8.32, 5.62, 6.76], [-6.24, 5.4, 7.04], [-8.32, 8.98, 7.82], [-6.24, 8.7, 7.9], [-8.32, 7.02, 8.45], [-6.24, 6.67, 8.67], [-8.31, 10.12, 9.59], [-6.24, 9.76, 9.74], [-8.31, 7.5, 10.63], [-6.24, 7.19, 10.76], [-8.31, 10.64, 11.61], [-6.24, 10.3, 11.76], [-8.31, 8.67, 12.42], [-6.23, 8.33, 12.56], [-6.23, 6.37, 13.38], [-8.31, 6.03, 13.52], [-8.31, 9.13, 14.48], [-6.23, 8.79, 14.62], [-6.23, 6.82, 15.44], [-8.31, 6.48, 15.58], [-8.31, 10.27, 16.26], [-6.23, 9.93, 16.4], [-6.23, 7.96, 17.22], [-8.31, 7.62, 17.36], [-8.31, 10.73, 18.32], [-6.23, 10.39, 18.46], [-6.23, 8.42, 19.28], [-8.31, 8.08, 19.42], [-6.24, 6.47, 20.08], [-8.31, 6.09, 20.23], [-6.25, 9.6, 21.05], [-8.29, 8.96, 21.41], [-6.34, 7.06, 22.17], [-8.34, 6.7, 22.2], [-6.2, 10.25, 23.05], [-8.23, 9.9, 23.41], [-6.07, 8.26, 23.92], [-8.04, 8.04, 24.55], [-8.46, 5.92, 24.9], [-10.38, 6.24, 24.47], [-9.57, 6.98, 38.04], [-1.77, 11.05, 36.86], [-1.77, 2.92, 36.86], [-9.56, 15.09, 36.97], [-9.56, 6.98, 35.68], [-0.47, 9.68, 34.43], [-3.06, 9.68, 34.44], [-1.76, 1.57, 34.41], [-9.56, 6.98, 33.13], [-1.77, 11.04, 31.89], [-1.77, 2.93, 31.89], [-9.56, 15.09, 31.89], [-9.56, 6.92, 30.57], [-0.39, 9.55, 29.37], [-3.08, 9.56, 29.29], [-1.8, 1.72, 29.45], [-9.5, 6.89, 27.96], [-1.55, 10.94, 27.48], [-1.9, 2.8, 26.62], [-9.05, 15.08, 26.96], [-9.57, 12.38, 38.04], [-1.77, 5.64, 36.86], [-1.77, 8.33, 36.86], [-9.56, 9.68, 36.97], [-9.56, 12.39, 35.68], [-0.47, 4.28, 34.43], [-3.06, 4.28, 34.44], [-1.76, 6.98, 34.41], [-9.56, 12.39, 33.13], [-1.77, 5.63, 31.89], [-1.77, 8.34, 31.89], [-9.56, 9.69, 31.89], [-9.54, 12.38, 30.59], [-0.52, 4.25, 29.44], [-3.05, 4.26, 29.42], [-1.76, 6.98, 29.38], [-9.57, 12.37, 27.98], [-1.89, 5.69, 27.13], [-0.76, 8.33, 26.33], [-9.91, 9.56, 27.03], [-4.38, 6.98, 38.04], [-6.97, 5.64, 36.86], [-6.96, 8.33, 36.86], [-4.37, 4.27, 36.97], [-4.36, 6.98, 35.68], [-5.67, 4.28, 34.43], [-8.25, 15.09, 34.44], [-6.96, 6.98, 34.41], [-4.36, 6.98, 33.13], [-6.96, 5.63, 31.89], [-6.96, 8.34, 31.89], [-4.36, 4.28, 31.89], [-4.37, 7.01, 30.56], [-5.64, 4.23, 29.43], [-8.14, 15.03, 29.43], [-6.96, 7.02, 29.36], [-4.37, 7.17, 27.95], [-6.63, 5.67, 27.11], [-7.46, 8.27, 26.49], [-4.26, 4.23, 27.03], [-4.38, 12.38, 38.04], [-6.97, 11.05, 36.86], [-6.96, 13.73, 36.86], [-4.37, 9.68, 36.97], [-4.36, 12.39, 35.68], [-5.67, 9.68, 34.43], [-8.25, 9.68, 34.44], [-6.96, 12.39, 34.41], [-4.36, 12.39, 33.13], [-6.96, 11.04, 31.89], [-6.96, 13.74, 31.89], [-4.36, 9.69, 31.89], [-4.36, 12.29, 30.54], [-5.72, 9.63, 29.38], [-8.29, 9.64, 29.4], [-6.92, 12.42, 29.36], [-4.37, 12.17, 27.88], [-7.38, 10.96, 27.15], [-6.66, 13.64, 26.59], [-4.93, 9.62, 26.87]], "relaxed_positions_A": [[-6.24, 11.03, 6.76], [-4.16, 10.81, 7.04], [-6.24, 3.57, 7.82], [-4.16, 3.29, 7.9], [-6.24, 12.43, 8.45], [-4.16, 12.08, 8.67], [-6.24, 4.71, 9.59], [-4.16, 4.35, 9.74], [-6.24, 12.91, 10.63], [-4.16, 12.6, 10.76], [-6.24, 5.23, 11.61], [-4.16, 4.89, 11.76], [-6.23, 3.26, 12.42], [-4.16, 2.92, 12.56], [-4.16, 11.77, 13.38], [-6.23, 11.43, 13.52], [-6.23, 3.72, 14.48], [-4.16, 3.38, 14.62], [-4.16, 12.23, 15.44], [-6.23, 11.89, 15.58], [-6.23, 4.86, 16.26], [-4.16, 4.52, 16.4], [-4.16, 2.56, 17.22], [-6.23, 13.03, 17.36], [-6.23, 5.32, 18.32], [-4.16, 4.98, 18.46], [-4.16, 3.01, 19.28], [-6.23, 13.49, 19.42], [-4.16, 11.83, 20.07], [-6.27, 11.54, 20.19], [-4.16, 3.98, 21.22], [-6.26, 3.46, 21.48], [-4.16, 12.6, 21.97], [-6.25, 12.18, 22.15], [-4.17, 4.66, 23.27], [-6.28, 4.41, 23.49], [-4.18, 3.01, 24.72], [-6.37, 13.49, 24.72], [-6.04, 11.37, 24.82], [-8.28, 11.56, 24.54], [-4.16, 5.62, 6.76], [-2.08, 5.4, 7.04], [-4.16, 8.98, 7.82], [-2.08, 8.7, 7.9], [-4.16, 7.02, 8.45], [-2.08, 6.67, 8.67], [-4.16, 10.12, 9.59], [-2.08, 9.76, 9.74], [-4.16, 7.5, 10.63], [-2.08, 7.19, 10.76], [-4.16, 10.64, 11.61], [-2.08, 10.3, 11.76], [-4.16, 8.67, 12.42], [-2.08, 8.33, 12.56], [-2.08, 6.37, 13.38], [-4.16, 6.03, 13.52], [-4.16, 9.13, 14.48], [-2.08, 8.79, 14.62], [-2.08, 6.82, 15.44], [-4.16, 6.48, 15.58], [-4.16, 10.27, 16.26], [-2.08, 9.93, 16.4], [-2.08, 7.96, 17.22], [-4.16, 7.62, 17.36], [-4.16, 10.73, 18.32], [-2.08, 10.39, 18.46], [-2.08, 8.42, 19.28], [-4.16, 8.08, 19.42], [-2.07, 6.47, 20.12], [-4.16, 6.08, 20.28], [-2.06, 9.62, 21.04], [-4.16, 9.49, 21.05], [-1.97, 7.04, 22.15], [-4.16, 6.54, 22.3], [-2.09, 10.27, 23.03], [-4.15, 9.9, 23.15], [-2.21, 8.25, 23.87], [-4.15, 7.88, 23.81], [-4.18, 6.13, 24.98], [-6.32, 5.84, 24.89], [-2.08, 11.03, 6.76], [-0.0, 10.81, 7.04], [-2.08, 3.57, 7.82], [-0.0, 3.29, 7.9], [-2.08, 1.61, 8.45], [-0.0, 1.27, 8.67], [-2.08, 4.71, 9.59], [-0.0, 4.35, 9.74], [-2.08, 2.09, 10.63], [-0.0, 1.78, 10.76], [-2.08, 5.23, 11.61], [-0.0, 4.89, 11.76], [-2.08, 3.26, 12.42], [0.0, 2.92, 12.56], [0.0, 0.96, 13.38], [-2.08, 11.43, 13.52], [-2.08, 3.72, 14.48], [-10.39, 8.79, 14.62], [0.0, 1.42, 15.44], [-2.08, 11.89, 15.58], [-2.08, 4.86, 16.26], [0.0, 4.52, 16.4], [0.0, 2.56, 17.22], [-2.08, 2.21, 17.36], [-2.08, 5.32, 18.32], [-10.39, 10.39, 18.46], [0.0, 3.01, 19.28], [-2.08, 2.67, 19.42], [-10.38, 6.47, 20.05], [-2.05, 11.54, 20.17], [-10.36, 9.46, 21.18], [-2.07, 3.47, 21.49], [-10.36, 7.23, 22.04], [-2.06, 1.38, 22.12], [-10.34, 10.12, 23.23], [-2.05, 4.4, 23.52], [-10.22, 8.32, 24.54], [-1.99, 2.68, 24.74], [-2.22, 11.39, 24.77], [-4.15, 11.71, 24.36], [-0.0, 5.62, 6.76], [-8.32, 10.81, 7.04], [-0.0, 8.98, 7.82], [-8.32, 14.11, 7.9], [-0.0, 7.02, 8.45], [-8.32, 12.08, 8.67], [-0.0, 10.12, 9.59], [-8.31, 4.35, 9.74], [-0.0, 7.5, 10.63], [-8.31, 12.6, 10.76], [-0.0, 10.64, 11.61], [-8.31, 4.89, 11.76], [0.0, 8.67, 12.42], [-8.31, 13.74, 12.56], [-8.31, 11.77, 13.38], [0.0, 6.03, 13.52], [0.0, 9.13, 14.48], [-8.31, 14.2, 14.62], [-8.31, 12.23, 15.44], [-10.39, 11.89, 15.58], [0.0, 10.27, 16.26], [-8.31, 4.52, 16.4], [-8.31, 13.37, 17.22], [0.0, 7.62, 17.36], [0.0, 10.73, 18.32], [-8.31, 4.98, 18.46], [-8.31, 13.83, 19.28], [-10.39, 13.49, 19.42], [-8.33, 11.88, 20.07], [-10.38, 11.49, 20.27], [-8.35, 14.9, 21.16], [-0.02, 9.07, 21.32], [-8.34, 12.63, 22.13], [-10.37, 12.05, 22.3], [-8.37, 4.74, 23.18], [-0.07, 9.91, 23.38], [-8.51, 13.68, 24.4], [-0.23, 7.97, 24.43], [-10.21, 11.31, 25.0], [-2.05, 5.84, 24.92], [-8.32, 5.62, 6.76], [-6.24, 5.4, 7.04], [-8.32, 8.98, 7.82], [-6.24, 8.7, 7.9], [-8.32, 7.02, 8.45], [-6.24, 6.67, 8.67], [-8.31, 10.12, 9.59], [-6.24, 9.76, 9.74], [-8.31, 7.5, 10.63], [-6.24, 7.19, 10.76], [-8.31, 10.64, 11.61], [-6.24, 10.3, 11.76], [-8.31, 8.67, 12.42], [-6.23, 8.33, 12.56], [-6.23, 6.37, 13.38], [-8.31, 6.03, 13.52], [-8.31, 9.13, 14.48], [-6.23, 8.79, 14.62], [-6.23, 6.82, 15.44], [-8.31, 6.48, 15.58], [-8.31, 10.27, 16.26], [-6.23, 9.93, 16.4], [-6.23, 7.96, 17.22], [-8.31, 7.62, 17.36], [-8.31, 10.73, 18.32], [-6.23, 10.39, 18.46], [-6.23, 8.42, 19.28], [-8.31, 8.08, 19.42], [-6.24, 6.47, 20.11], [-8.31, 6.08, 20.24], [-6.26, 9.61, 21.05], [-8.29, 9.01, 21.37], [-6.36, 7.07, 22.16], [-8.35, 6.66, 22.24], [-6.21, 10.26, 23.05], [-8.24, 9.9, 23.41], [-6.09, 8.26, 23.9], [-8.05, 8.03, 24.55], [-8.5, 5.92, 24.94], [-10.39, 6.25, 24.42], [-9.51, 6.9, 38.14], [-1.71, 10.98, 36.96], [-1.7, 2.84, 36.96], [-9.5, 15.01, 37.07], [-9.49, 6.9, 35.78], [-0.41, 9.61, 34.54], [-2.99, 9.61, 34.54], [-1.7, 1.5, 34.51], [-9.49, 6.91, 33.23], [-1.71, 10.96, 31.99], [-1.7, 2.85, 31.99], [-9.5, 15.02, 31.99], [-9.49, 6.87, 30.66], [-0.39, 9.53, 29.49], [-2.98, 9.55, 29.46], [-1.71, 1.6, 29.48], [-9.47, 6.89, 28.06], [-1.58, 10.82, 27.39], [-1.8, 2.79, 26.72], [-9.12, 15.1, 27.06], [-9.51, 12.31, 38.14], [-1.71, 5.57, 36.96], [-1.7, 8.25, 36.96], [-9.5, 9.6, 37.07], [-9.49, 12.31, 35.78], [-0.41, 4.2, 34.54], [-2.99, 4.2, 34.54], [-1.7, 6.9, 34.51], [-9.49, 12.32, 33.23], [-1.71, 5.55, 31.99], [-1.7, 8.26, 31.99], [-9.5, 9.61, 31.99], [-9.5, 12.29, 30.67], [-0.45, 4.17, 29.52], [-2.98, 4.16, 29.54], [-1.7, 6.95, 29.4], [-9.51, 12.33, 28.06], [-1.84, 5.52, 27.15], [-0.83, 8.3, 26.47], [-9.75, 9.59, 27.1], [-4.32, 6.9, 38.14], [-6.9, 5.57, 36.96], [-6.9, 8.25, 36.96], [-4.3, 4.2, 37.07], [-4.3, 6.9, 35.78], [-5.6, 4.2, 34.54], [-8.19, 15.02, 34.54], [-6.9, 6.9, 34.51], [-4.3, 6.91, 33.23], [-6.9, 5.55, 31.99], [-6.9, 8.26, 31.99], [-4.3, 4.2, 31.99], [-4.29, 6.92, 30.64], [-5.6, 4.15, 29.52], [-8.13, 15.01, 29.5], [-6.89, 6.97, 29.42], [-4.31, 7.19, 28.07], [-6.63, 5.6, 27.13], [-7.46, 8.29, 26.52], [-4.24, 4.32, 27.16], [-4.32, 12.31, 38.14], [-6.9, 10.98, 36.96], [-6.9, 13.66, 36.96], [-4.3, 9.6, 37.07], [-4.3, 12.31, 35.78], [-5.6, 9.61, 34.54], [-8.19, 9.61, 34.54], [-6.9, 12.31, 34.51], [-4.3, 12.32, 33.23], [-6.9, 10.96, 31.99], [-6.9, 13.67, 31.99], [-4.3, 9.61, 31.99], [-4.3, 12.28, 30.64], [-5.63, 9.56, 29.49], [-8.2, 9.56, 29.52], [-6.89, 12.43, 29.48], [-4.29, 12.4, 28.04], [-7.08, 10.88, 27.35], [-6.68, 13.64, 26.68], [-4.5, 9.76, 27.04]], "largest_force_eV_per_A": 0.073}, "run_times": ["structure search with the learned potential PET-MAD and D3 (280 atoms): 758 s on 16 vCPUs (AMD EPYC).", "r²SCAN+rVV10 potentials and edges of a bulk crystal in our DFT code (8 atoms): 4 s on 16 vCPUs (AMD EPYC).", "HSE06 band edges of a bulk crystal in our DFT code (8 atoms): 4 s on 16 vCPUs (AMD EPYC).", "r²SCAN+rVV10 relaxation of a slab in our DFT code, 5 runs (80 to 280 atoms): 130 to 1,994 s each on 16 vCPUs (AMD EPYC).", "r²SCAN+rVV10 single point of a slab in our DFT code, 2 runs (280 atoms): 599 to 940 s each on 60 vCPUs (AMD EPYC, Intel Xeon).", "r²SCAN+rVV10 single point of a slab in our DFT code, 3 runs (80 to 200 atoms): 145 to 269 s each on 16 vCPUs (AMD EPYC)."]}